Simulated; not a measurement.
{"series": "B in conducting carbides, at vacancies", "what_changes": "the host", "about": "These values are gathered from the members' own records, and the series may have further members that aren't given here. A pair of members is compared in the methods that have both. The methods disagree on it if two put it in opposite orders, each by more than any stated margin, and it's otherwise too close to tell if one is within that margin. Signs are counted likewise. A percentage is null where the mean size is within the margin. Agreement between methods doesn't show that they're right.", "quantities": [{"quantity": "the static solution energy from the guest's element, with the removed atom going to its own pure element, in eV", "methods_and_checks": ["The guest's element is taken as α-rhombohedral B. Calculated in VASP, in an ideal crystal, at r²SCAN's structures, which began from learned potentials' searches. The other methods are single points. We found no sound measurement for this sort of guest and host, so these values are unchecked."], "members": [{"member": "TiC (C site)", "r²SCAN": 1.33, "r²SCAN+rVV10": 1.33, "PBEsol": 1.14, "RPBE": 1.13}, {"member": "TiC (Ti site)", "note": "That vacancy isn't a plain one: when alone a host atom leaves its site, and with the guest a host atom leaves its site.", "r²SCAN": 5.39, "r²SCAN+rVV10": 5.5, "PBEsol": 4.93, "RPBE": 4.63}, {"member": "Ti₂AlC (Al site)", "r²SCAN": 2.41, "r²SCAN+rVV10": 2.39, "PBEsol": 2.41, "RPBE": 2.35}, {"member": "Ti₂AlC (C site)", "r²SCAN": 1.58, "r²SCAN+rVV10": 1.58, "PBEsol": 1.54, "RPBE": 1.43}, {"member": "Ti₂AlC (Ti site)", "note": "That vacancy isn't a plain one: when alone a host atom takes another element's site.", "r²SCAN": 4.02, "r²SCAN+rVV10": 4.05, "PBEsol": 3.84, "RPBE": 3.74}, {"member": "Ti₃SiC₂ (C site)", "r²SCAN": 1.22, "r²SCAN+rVV10": 1.24, "PBEsol": 1.18, "RPBE": 1.09}, {"member": "Ti₃SiC₂ (Si site)", "r²SCAN": 1.57, "r²SCAN+rVV10": 1.64, "PBEsol": 1.98, "RPBE": 1.66}, {"member": "Ti₃SiC₂ (Ti site)", "note": "Ti has 2 kinds of site, and its lowest vacancy found is on the Wyckoff site 4f with or without the guest. That vacancy isn't a plain one: when alone a host atom takes another element's site.", "r²SCAN": 3.95, "r²SCAN+rVV10": 4.01, "PBEsol": 3.85, "RPBE": 3.64}, {"member": "VC (C site)", "note": "Its own record lists a doubt.", "r²SCAN": 0.23, "r²SCAN+rVV10": 0.24, "PBEsol": 0.17, "RPBE": 0.15}, {"member": "VC (V site)", "note": "That vacancy isn't a plain one: when alone a host atom leaves its site, and with the guest a host atom leaves its site. Its own record lists a doubt.", "r²SCAN": 3.67, "r²SCAN+rVV10": 3.79, "PBEsol": 3.36, "RPBE": 3.07}, {"member": "V₂AlC (Al site)", "r²SCAN": 2.24, "r²SCAN+rVV10": 2.2, "PBEsol": 2.1, "RPBE": 2.14}, {"member": "V₂AlC (C site)", "r²SCAN": 0.78, "r²SCAN+rVV10": 0.79, "PBEsol": 0.81, "RPBE": 0.72}, {"member": "V₂AlC (V site)", "r²SCAN": 3.75, "r²SCAN+rVV10": 3.79, "PBEsol": 3.58, "RPBE": 3.46}, {"member": "ZrC (C site)", "r²SCAN": 1.29, "r²SCAN+rVV10": 1.29, "PBEsol": 1.05, "RPBE": 1.07}, {"member": "ZrC (Zr site)", "note": "That vacancy isn't a plain one: when alone a host atom leaves its site, and with the guest a host atom leaves its site.", "r²SCAN": 6.6, "r²SCAN+rVV10": 6.7, "PBEsol": 6.08, "RPBE": 5.9}, {"member": "NbC (C site)", "note": "Its own record lists a doubt.", "r²SCAN": 0.18, "r²SCAN+rVV10": 0.19, "PBEsol": 0.19, "RPBE": 0.15}, {"member": "NbC (Nb site)", "note": "Its own record lists a doubt.", "r²SCAN": 4.54, "r²SCAN+rVV10": 4.66, "PBEsol": 4.78, "RPBE": 4.32}, {"member": "Mo₂C (C site)", "r²SCAN": -0.04, "r²SCAN+rVV10": -0.02, "PBEsol": 0.05, "RPBE": -0.04}, {"member": "Mo₂C (Mo site)", "r²SCAN": 2.35, "r²SCAN+rVV10": 2.46, "PBEsol": 2.63, "RPBE": 2.32}, {"member": "HfC (C site)", "r²SCAN": 1.48, "r²SCAN+rVV10": 1.48, "PBEsol": 1.23, "RPBE": 1.25}, {"member": "HfC (Hf site)", "note": "That vacancy isn't a plain one: when alone a host atom leaves its site, and with the guest a host atom leaves its site.", "r²SCAN": 7.2, "r²SCAN+rVV10": 7.3, "PBEsol": 6.57, "RPBE": 6.42}, {"member": "TaC (C site)", "r²SCAN": -0.04, "r²SCAN+rVV10": -0.03, "PBEsol": -0.01, "RPBE": -0.06}, {"member": "TaC (Ta site)", "r²SCAN": 4.15, "r²SCAN+rVV10": 4.27, "PBEsol": 4.42, "RPBE": 3.99}, {"member": "Ta₂AlC (Al site)", "note": "In the lowest interstitial at least one of the host's atoms has left its own site, which may take a high barrier. The values assume that such an atom stays near, though it may go off altogether and leave the guest with a vacancy. By the quicker settings, the guest in the undisturbed crystal lies about 0.5 eV higher, and would have a higher solution energy, a stronger binding to vacancies and perhaps a lower barrier, by up to that much. Its own record lists a doubt.", "r²SCAN": 2.58, "r²SCAN+rVV10": 2.57, "PBEsol": 2.55, "RPBE": 2.49}, {"member": "Ta₂AlC (C site)", "note": "In the lowest interstitial at least one of the host's atoms has left its own site, which may take a high barrier. The values assume that such an atom stays near, though it may go off altogether and leave the guest with a vacancy. By the quicker settings, the guest in the undisturbed crystal lies about 0.5 eV higher, and would have a higher solution energy, a stronger binding to vacancies and perhaps a lower barrier, by up to that much. Its own record lists a doubt.", "r²SCAN": 0.12, "r²SCAN+rVV10": 0.12, "PBEsol": 0.22, "RPBE": 0.14}, {"member": "Ta₂AlC (Ta site)", "note": "In the lowest interstitial at least one of the host's atoms has left its own site, which may take a high barrier. The values assume that such an atom stays near, though it may go off altogether and leave the guest with a vacancy. By the quicker settings, the guest in the undisturbed crystal lies about 0.5 eV higher, and would have a higher solution energy, a stronger binding to vacancies and perhaps a lower barrier, by up to that much. That vacancy isn't a plain one: with the guest a host atom takes another element's site. The guest is hardly bound, or repelled, at the places tried near that vacancy, and one further off may bind it more. Its own record lists a doubt.", "r²SCAN": 4.21, "r²SCAN+rVV10": 4.22, "PBEsol": 4.25, "RPBE": 4.12}, {"member": "Ta₂C (C site)", "r²SCAN": 0.6, "r²SCAN+rVV10": 0.61, "PBEsol": 0.72, "RPBE": 0.61}, {"member": "Ta₂C (Ta site)", "r²SCAN": 4.3, "r²SCAN+rVV10": 4.4, "PBEsol": 4.37, "RPBE": 4.09}, {"member": "WC (C site)", "r²SCAN": 0.8, "r²SCAN+rVV10": 0.82, "PBEsol": 0.73, "RPBE": 0.68}, {"member": "WC (W site)", "r²SCAN": 5.4, "r²SCAN+rVV10": 5.55, "PBEsol": 5.63, "RPBE": 5.14}], "agreement": {"margin": 0.03, "all methods": {"on_each_member's_sign": {"agree": 28, "disagree": 1, "too_close_to_tell": 1}, "on_each_pair's_order": {"agree": 418, "disagree": 7, "too_close_to_tell": 10}}, "r²SCAN+rVV10 against r²SCAN": {"on_each_member's_sign": {"agree": 28, "disagree": 0, "too_close_to_tell": 2}, "on_each_pair's_order": {"agree": 428, "disagree": 2, "too_close_to_tell": 5}, "mean_difference": 0.0427, "mean_absolute_difference_as_percent_of_the_mean_size": 1.8, "mean_absolute_difference_in_changes_between_members_as_percent_of_their_mean_size": 2.5}, "PBEsol against r²SCAN": {"on_each_member's_sign": {"agree": 28, "disagree": 1, "too_close_to_tell": 1}, "on_each_pair's_order": {"agree": 420, "disagree": 7, "too_close_to_tell": 8}, "mean_difference": -0.0503, "mean_absolute_difference_as_percent_of_the_mean_size": 6.9, "mean_absolute_difference_in_changes_between_members_as_percent_of_their_mean_size": 11.4}, "RPBE against r²SCAN": {"on_each_member's_sign": {"agree": 30, "disagree": 0}, "on_each_pair's_order": {"agree": 425, "disagree": 0, "too_close_to_tell": 10}, "mean_difference": -0.202, "mean_absolute_difference_as_percent_of_the_mean_size": 8.1, "mean_absolute_difference_in_changes_between_members_as_percent_of_their_mean_size": 10.0}}}, {"quantity": "the static binding energy of an interstitial guest to the vacancy, positive where they attract, in eV", "methods_and_checks": ["Calculated in VASP, in an ideal crystal, at r²SCAN's structures, which began from learned potentials' searches. The other methods are single points. We found no sound measurement for this sort of guest and host, so these values are unchecked."], "members": [{"member": "TiC (C site)", "r²SCAN": 1.48, "r²SCAN+rVV10": 1.57, "PBEsol": 1.26, "RPBE": 1.15}, {"member": "TiC (Ti site)", "note": "That vacancy isn't a plain one: when alone a host atom leaves its site, and with the guest a host atom leaves its site.", "r²SCAN": 3.07, "r²SCAN+rVV10": 3.18, "PBEsol": 2.59, "RPBE": 2.45}, {"member": "Ti₂AlC (Al site)", "r²SCAN": 0.89, "r²SCAN+rVV10": 0.96, "PBEsol": 0.9, "RPBE": 0.79}, {"member": "Ti₂AlC (C site)", "r²SCAN": 2.05, "r²SCAN+rVV10": 2.0, "PBEsol": 1.91, "RPBE": 1.95}, {"member": "Ti₂AlC (Ti site)", "note": "That vacancy isn't a plain one: when alone a host atom takes another element's site.", "r²SCAN": 0.76, "r²SCAN+rVV10": 0.8, "PBEsol": 0.95, "RPBE": 0.85}, {"member": "Ti₃SiC₂ (C site)", "r²SCAN": 1.65, "r²SCAN+rVV10": 1.65, "PBEsol": 1.37, "RPBE": 1.41}, {"member": "Ti₃SiC₂ (Si site)", "r²SCAN": 0.61, "r²SCAN+rVV10": 0.68, "PBEsol": 0.6, "RPBE": 0.5}, {"member": "Ti₃SiC₂ (Ti site)", "note": "Ti has 2 kinds of site, and its lowest vacancy found is on the Wyckoff site 4f with or without the guest. That vacancy isn't a plain one: when alone a host atom takes another element's site.", "r²SCAN": 1.15, "r²SCAN+rVV10": 1.22, "PBEsol": 1.38, "RPBE": 1.24}, {"member": "VC (C site)", "note": "Its own record lists a doubt.", "r²SCAN": 1.0, "r²SCAN+rVV10": 1.11, "PBEsol": 0.84, "RPBE": 0.66}, {"member": "VC (V site)", "note": "That vacancy isn't a plain one: when alone a host atom leaves its site, and with the guest a host atom leaves its site. Its own record lists a doubt.", "r²SCAN": 2.61, "r²SCAN+rVV10": 2.74, "PBEsol": 2.41, "RPBE": 2.11}, {"member": "V₂AlC (Al site)", "r²SCAN": 2.61, "r²SCAN+rVV10": 2.73, "PBEsol": 2.7, "RPBE": 2.35}, {"member": "V₂AlC (C site)", "r²SCAN": 3.72, "r²SCAN+rVV10": 3.72, "PBEsol": 3.64, "RPBE": 3.45}, {"member": "V₂AlC (V site)", "r²SCAN": 1.84, "r²SCAN+rVV10": 1.88, "PBEsol": 2.19, "RPBE": 1.87}, {"member": "ZrC (C site)", "r²SCAN": 2.4, "r²SCAN+rVV10": 2.49, "PBEsol": 2.29, "RPBE": 2.19}, {"member": "ZrC (Zr site)", "note": "That vacancy isn't a plain one: when alone a host atom leaves its site, and with the guest a host atom leaves its site.", "r²SCAN": 4.02, "r²SCAN+rVV10": 4.22, "PBEsol": 4.04, "RPBE": 3.54}, {"member": "NbC (C site)", "note": "Its own record lists a doubt.", "r²SCAN": 3.27, "r²SCAN+rVV10": 3.36, "PBEsol": 3.08, "RPBE": 2.99}, {"member": "NbC (Nb site)", "note": "Its own record lists a doubt.", "r²SCAN": 3.23, "r²SCAN+rVV10": 3.33, "PBEsol": 3.44, "RPBE": 3.13}, {"member": "Mo₂C (C site)", "r²SCAN": 1.75, "r²SCAN+rVV10": 1.75, "PBEsol": 1.69, "RPBE": 1.68}, {"member": "Mo₂C (Mo site)", "r²SCAN": 0.85, "r²SCAN+rVV10": 0.91, "PBEsol": 0.94, "RPBE": 0.78}, {"member": "HfC (C site)", "r²SCAN": 2.94, "r²SCAN+rVV10": 3.03, "PBEsol": 2.74, "RPBE": 2.68}, {"member": "HfC (Hf site)", "note": "That vacancy isn't a plain one: when alone a host atom leaves its site, and with the guest a host atom leaves its site.", "r²SCAN": 4.97, "r²SCAN+rVV10": 5.14, "PBEsol": 5.19, "RPBE": 4.6}, {"member": "TaC (C site)", "r²SCAN": 4.57, "r²SCAN+rVV10": 4.64, "PBEsol": 4.08, "RPBE": 4.18}, {"member": "TaC (Ta site)", "r²SCAN": 3.18, "r²SCAN+rVV10": 3.29, "PBEsol": 3.39, "RPBE": 3.08}, {"member": "Ta₂AlC (Al site)", "note": "In the lowest interstitial at least one of the host's atoms has left its own site, which may take a high barrier. The values assume that such an atom stays near, though it may go off altogether and leave the guest with a vacancy. By the quicker settings, the guest in the undisturbed crystal lies about 0.5 eV higher, and would have a higher solution energy, a stronger binding to vacancies and perhaps a lower barrier, by up to that much. Its own record lists a doubt.", "r²SCAN": 1.23, "r²SCAN+rVV10": 1.37, "PBEsol": 1.63, "RPBE": 1.17}, {"member": "Ta₂AlC (C site)", "note": "In the lowest interstitial at least one of the host's atoms has left its own site, which may take a high barrier. The values assume that such an atom stays near, though it may go off altogether and leave the guest with a vacancy. By the quicker settings, the guest in the undisturbed crystal lies about 0.5 eV higher, and would have a higher solution energy, a stronger binding to vacancies and perhaps a lower barrier, by up to that much. Its own record lists a doubt.", "r²SCAN": 3.01, "r²SCAN+rVV10": 3.05, "PBEsol": 3.22, "RPBE": 2.88}, {"member": "Ta₂AlC (Ta site)", "note": "In the lowest interstitial at least one of the host's atoms has left its own site, which may take a high barrier. The values assume that such an atom stays near, though it may go off altogether and leave the guest with a vacancy. By the quicker settings, the guest in the undisturbed crystal lies about 0.5 eV higher, and would have a higher solution energy, a stronger binding to vacancies and perhaps a lower barrier, by up to that much. That vacancy isn't a plain one: with the guest a host atom takes another element's site. The guest is hardly bound, or repelled, at the places tried near that vacancy, and one further off may bind it more. Its own record lists a doubt.", "r²SCAN": 0.02, "r²SCAN+rVV10": 0.17, "PBEsol": 0.55, "RPBE": -0.08}, {"member": "Ta₂C (C site)", "r²SCAN": 3.29, "r²SCAN+rVV10": 3.31, "PBEsol": 2.62, "RPBE": 2.77}, {"member": "Ta₂C (Ta site)", "r²SCAN": 1.39, "r²SCAN+rVV10": 1.48, "PBEsol": 1.21, "RPBE": 1.16}, {"member": "WC (C site)", "r²SCAN": 2.58, "r²SCAN+rVV10": 2.62, "PBEsol": 2.6, "RPBE": 2.55}, {"member": "WC (W site)", "r²SCAN": 1.85, "r²SCAN+rVV10": 1.89, "PBEsol": 1.8, "RPBE": 1.74}], "agreement": {"margin": 0.03, "all methods": {"on_each_member's_sign": {"agree": 29, "disagree": 1}, "on_each_pair's_order": {"agree": 399, "disagree": 28, "too_close_to_tell": 8}}, "r²SCAN+rVV10 against r²SCAN": {"on_each_member's_sign": {"agree": 29, "disagree": 0, "too_close_to_tell": 1}, "on_each_pair's_order": {"agree": 426, "disagree": 0, "too_close_to_tell": 9}, "mean_difference": 0.0767, "mean_absolute_difference_as_percent_of_the_mean_size": 3.5, "mean_absolute_difference_in_changes_between_members_as_percent_of_their_mean_size": 4.4}, "PBEsol against r²SCAN": {"on_each_member's_sign": {"agree": 29, "disagree": 0, "too_close_to_tell": 1}, "on_each_pair's_order": {"agree": 403, "disagree": 22, "too_close_to_tell": 10}, "mean_difference": -0.0247, "mean_absolute_difference_as_percent_of_the_mean_size": 9.3, "mean_absolute_difference_in_changes_between_members_as_percent_of_their_mean_size": 21.4}, "RPBE against r²SCAN": {"on_each_member's_sign": {"agree": 29, "disagree": 0, "too_close_to_tell": 1}, "on_each_pair's_order": {"agree": 409, "disagree": 17, "too_close_to_tell": 9}, "mean_difference": -0.206, "mean_absolute_difference_as_percent_of_the_mean_size": 9.7, "mean_absolute_difference_in_changes_between_members_as_percent_of_their_mean_size": 14.4}}}]}